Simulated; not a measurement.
{"material": "Pm-3m LaAlO₃(110) on R-3m RbSmO₂(10-14)", "family": "junctions of semiconductors and insulators", "design": {"substrate": "RbSmO2", "film": "LaAlO3 Pm-3m", "fit": 1}, "method": "One abrupt interface between two stoichiometric slabs in vacuum, at 0 K, with the film strained to the substrate. Indices are on the axes of each space group's standard setting. Each crystal was relaxed beforehand in r²SCAN+rVV10 in VASP. The learned potential PET-MAD ranked its faces and endings, and with D3 chose the arrangement, and but for magnetic metals and some other magnets set the film's thinning and inner displacements and each slab's far face, which DFT holds as they are. r²SCAN+rVV10 in our DFT code (PAW, 480 eV, dipole correction) relaxed up to 6 Å on each side of the interface, and the same atoms of each slab alone, for up to three pairs of endings. The values are those of the pair with the highest work of separation less the cost of its two cuts, which is the potential's less what the bare slabs gain in DFT. Band edges are those of the unstrained bulk crystals in HSE06, plus any spin–orbit shift from r²SCAN in VASP, lined up by the atoms' potentials in each slab's middle, and followed to the interface along any field there.", "check_against_measurements": {"summary": "The valence offsets were compared with published measurements on 103 pairs, whatever face was measured, and the conduction offsets on 40, many of them derived from measured gaps. They were 0.91 and 0.93 eV off (root mean square). Half of the valence offsets were within 0.38 eV, but 19 missed by over 1 eV, and the worst by 3.9 eV. Sorted afterwards, those with a face that is said to be made neutral by a partly filled plane, or with a warning of a field, did no better than predicting no change, and those with a gap of over 6 eV were about 1.2 eV off. The work and the dipole are unchecked. About a fifth of the library was added after this comparison: most of its magnets, ordered alloys and semimetals, every crystal of over 24 atoms, and those with Pr, Nd or a noble gas.", "properties": {"valence offset": {"bar": "missed, with a mean error in a change of 0.92 eV, against a bar of 0.35 and 1.76 for predicting no change", "least_change_taken_as_resolved": "0.95 eV"}, "conduction offset": {"bar": "missed, with a mean error in a change of 0.70 eV, against a bar of 0.35 and 1.42 for predicting no change", "least_change_taken_as_resolved": "0.95 eV"}}}, "known_limit": "Where our DFT code holds a lanthanide's 4f shell in the core, it uses pslibrary's PAW files with an added f projector. That projector was set by agreement with VASP, so a repeat in VASP isn't wholly independent.", "warnings": ["The 4f electrons of Sm are held in the core, as for a trivalent atom, by pslibrary's PAW files with an added f projector that was set by agreement with VASP.", "Nothing tests how far the two crystals would react in time, or whether this interface could be grown. Other faces, endings or oxygen contents can give very different values."], "caution": "Some of these results are doubtful; see the notes after them.", "substrate": {"formula": "RbSmO2", "space_group": "R-3m", "lattice_lengths_A": [3.572, 3.572, 19.51], "face": "(10-14)", "cells_in_the_ending": 1, "outer_planes_before_relaxing": "RbSmO, O at 0.5 Å, RbSmO at 2.8 Å", "on_the_relaxed_bare_face": "each element's outermost atom lies at a depth of 0.0 Å for Rb, 0.2 Å for O and 0.4 Å for Sm", "hse06_gap_eV": 4.88, "r2scan_rvv10_gap_without_spin_orbit_coupling_eV": 3.89, "spin_orbit_coupling_included": true, "bare_ionisation_energy_eV": 4.72, "bare_electron_affinity_eV": -0.17}, "film": {"formula": "LaAlO3", "space_group": "Pm-3m", "lattice_lengths_A": [3.775, 3.775, 3.775], "face": "(110)", "cells_in_the_ending": 1, "outer_planes_before_relaxing": "O, LaAlO at 1.3 Å, O₂ at 2.7 Å (the cut goes through a plane of O₂, and leaves it partly filled, with O)", "on_the_relaxed_bare_face": "each element's outermost atom lies at a depth of 0.0 Å for O, 0.9 Å for La and 1.1 Å for Al", "note": "The lattice lengths are the unstrained crystal's, and the bare levels the strained film's.", "hse06_gap_eV": 4.87, "r2scan_rvv10_gap_without_spin_orbit_coupling_eV": 4.0, "spin_orbit_coupling_included": true, "bare_ionisation_energy_eV": 7.29, "bare_electron_affinity_eV": 2.42}, "fit": "4 cells of LaAlO₃(110) on 3 of RbSmO₂(10-14), with [001] along [20-2-1], in 82.5 Å² and 224 atoms; the film is strained by +2.0% and +0.4% in the plane and −0.5% along its normal", "values": {"valence_offset_eV": -0.55, "conduction_offset_eV": -0.57, "work_of_separation_J_per_m2": 0.92, "shortest_distance_across_A": 2.34, "interface_dipole_eV": 2.03, "alignment": "staggered (type II), with the lower conduction edge in LaAlO₃ and the higher valence edge in RbSmO₂"}, "standard_errors": {}, "definitions": {"valence_offset_eV": "The film's valence edge less the substrate's.", "conduction_offset_eV": "The film's conduction edge less the substrate's.", "work_of_separation_J_per_m2": "The energy to part the interface into two relaxed slabs, with the film still strained.", "shortest_distance_across_A": "The shortest distance between an atom of the substrate and one of the film.", "interface_dipole_eV": "How far joining raises the film's levels against the substrate's, from where a common vacuum level puts them."}, "search": ["the learned potential PET-MAD, with D3's dispersion, relaxed 32 placings, and has a work of separation of 1.05 J/m² for this one", "RbSmO₂ ends, before relaxing and in one cell of its face, in RbSmO, O at 0.5 Å, RbSmO at 2.8 Å", "LaAlO₃ ends, before relaxing and in one cell of its face, in O, LaAlO at 1.3 Å, O₂ at 2.7 Å (the cut goes through a plane of O₂, and leaves it partly filled, with O)", "the potential has no spin, and was given Y in place of Sm"], "other_endings": [], "bonding": "shortest distance across 2.34 Å (O–Sm, the film's atom first); contacts within 1.17 times their covalent radii and 0.7 Å of both atoms' shortest: O–Sm 2.4 per nm² at 2.34–2.43 Å, La–O 2.4 per nm² at 2.35 Å, O–Rb 2.4 per nm² at 2.62–2.63 Å, Al–Rb 1.2 per nm² at 3.56 Å, La–Rb 1.2 per nm² at 3.96 Å", "structure": {"cell_A": [[0.0, 7.701, 0.0], [-10.716, 0.0, 0.0], [0.0, 0.0, 50.4]], "symbols": "O Rb Sm O O Rb Sm O O Rb Sm O O Rb Sm O O Rb Sm O O Rb Sm O O Rb Sm O O Rb Sm O O Rb Sm O O Rb Sm O O Rb Sm O O Rb Sm O O Rb Sm O O Rb Sm O O Rb Sm O O Rb Sm O O Rb Sm O O Rb Sm O O Rb Sm O O Rb Sm O O Rb Sm O O La Al O O O La Al O O O La Al O O O La Al O O O La Al O O O La Al O O O La Al O O O La Al O O O La Al O O O La Al O O O La Al O O O La Al O O O La Al O O O La Al O O O La Al O O O La Al O O O La Al O O O La Al O O O La Al O O O La Al O O O La Al O O O La Al O O O La Al O O O La Al O O O La Al O O O La Al O O O La Al O O O La Al O O", "substrate_atoms": 84, "positions_from_the_learned_potential_A": [[-5.36, 0.28, 7.4], [-7.14, 5.52, 7.15], [-7.15, 1.64, 7.64], [-5.36, 3.22, 7.74], [-7.14, 1.85, 9.8], [-5.35, 7.12, 10.02], [-5.36, 3.37, 10.0], [-7.14, 4.83, 10.29], [-5.36, 3.38, 12.32], [-7.14, 1.07, 12.56], [-7.14, 4.92, 12.56], [-5.36, 6.47, 12.8], [-3.57, 5.03, 14.93], [-5.36, 2.73, 15.17], [-5.36, 6.58, 15.17], [-7.14, 0.43, 15.41], [-5.36, 6.69, 17.54], [-7.14, 4.39, 17.78], [-7.14, 0.54, 17.78], [-5.36, 2.08, 18.02], [-3.58, 0.63, 20.06], [-5.36, 5.97, 20.38], [-5.35, 2.16, 20.35], [-7.11, 3.59, 20.59], [-5.33, 2.22, 22.64], [-7.2, 7.58, 22.79], [-7.29, 3.62, 22.91], [-5.64, 5.04, 23.72], [-1.79, 0.28, 7.4], [-3.56, 5.52, 7.15], [-3.58, 1.64, 7.64], [-1.79, 3.22, 7.74], [-3.57, 1.85, 9.8], [-1.78, 7.12, 10.02], [-1.79, 3.37, 10.0], [-3.57, 4.83, 10.29], [-1.79, 3.38, 12.32], [-3.57, 1.07, 12.56], [-3.57, 4.92, 12.56], [-1.79, 6.47, 12.8], [-0.0, 5.03, 14.93], [-1.79, 2.73, 15.17], [-1.79, 6.58, 15.17], [-3.57, 0.43, 15.41], [-1.79, 6.69, 17.54], [-3.57, 4.39, 17.78], [-3.57, 0.54, 17.78], [-1.79, 2.08, 18.02], [-0.0, 0.64, 20.04], [-1.76, 6.05, 20.46], [-1.8, 2.11, 20.32], [-3.57, 3.66, 20.71], [-1.75, 2.2, 22.57], [-3.67, 7.61, 23.03], [-3.51, 3.54, 23.02], [-1.61, 5.12, 23.4], [-8.93, 0.28, 7.4], [-10.71, 5.52, 7.15], [-0.0, 1.64, 7.64], [-8.93, 3.22, 7.74], [-0.0, 1.85, 9.8], [-8.93, 7.12, 10.02], [-8.93, 3.37, 10.0], [-0.0, 4.83, 10.29], [-8.93, 3.38, 12.32], [-10.72, 1.07, 12.56], [-10.72, 4.92, 12.56], [-8.93, 6.47, 12.8], [-7.14, 5.03, 14.93], [-8.93, 2.73, 15.17], [-8.93, 6.58, 15.17], [-10.72, 0.43, 15.41], [-8.93, 6.69, 17.54], [-10.72, 4.39, 17.78], [-10.72, 0.54, 17.78], [-8.93, 2.08, 18.02], [-7.13, 0.64, 20.03], [-8.94, 5.99, 20.28], [-8.91, 2.11, 20.28], [-0.04, 3.64, 20.51], [-9.01, 2.17, 22.49], [-10.57, 7.68, 23.2], [-10.65, 3.72, 22.66], [-8.95, 5.1, 22.81], [-2.38, 3.45, 43.25], [-1.43, 1.52, 42.31], [-3.87, 3.45, 42.17], [-4.13, 1.52, 42.3], [-5.45, 3.45, 41.11], [-2.81, 3.44, 40.72], [-4.04, 1.53, 39.58], [-1.33, 3.45, 39.6], [-1.31, 1.52, 39.6], [-2.59, 3.44, 38.18], [-5.29, 3.45, 38.34], [-6.69, 1.52, 36.94], [-4.01, 3.45, 36.94], [-4.01, 1.52, 36.94], [-5.35, 3.45, 35.61], [-2.67, 3.45, 35.61], [-4.01, 1.52, 34.29], [-6.69, 3.45, 34.29], [-6.69, 1.52, 34.29], [-2.67, 3.45, 32.96], [-5.35, 3.45, 32.96], [-6.69, 1.52, 31.63], [-4.01, 3.45, 31.63], [-4.01, 1.52, 31.63], [-5.29, 3.49, 30.22], [-2.61, 3.38, 30.37], [-4.01, 1.52, 29.1], [-6.71, 3.48, 28.96], [-6.55, 1.52, 28.95], [-2.8, 3.32, 27.82], [-5.52, 3.59, 27.43], [-6.79, 1.51, 26.42], [-3.98, 3.39, 26.49], [-4.32, 1.48, 26.4], [-2.81, 3.29, 25.16], [-7.74, 3.45, 43.25], [-6.79, 1.52, 42.31], [-9.23, 3.45, 42.17], [-9.48, 1.52, 42.3], [-0.09, 3.45, 41.11], [-8.16, 3.44, 40.72], [-9.4, 1.53, 39.58], [-6.69, 3.45, 39.6], [-6.67, 1.52, 39.6], [-7.95, 3.44, 38.18], [-10.65, 3.45, 38.34], [-1.33, 1.52, 36.94], [-9.37, 3.45, 36.94], [-9.37, 1.52, 36.94], [-10.71, 3.45, 35.61], [-8.03, 3.45, 35.61], [-9.37, 1.52, 34.29], [-1.33, 3.45, 34.29], [-1.33, 1.52, 34.29], [-8.03, 3.45, 32.96], [-10.71, 3.45, 32.96], [-1.33, 1.52, 31.63], [-9.37, 3.45, 31.63], [-9.37, 1.52, 31.63], [-10.64, 3.48, 30.21], [-7.96, 3.38, 30.37], [-9.38, 1.53, 29.06], [-1.34, 3.49, 28.94], [-1.19, 1.53, 28.94], [-8.17, 3.3, 27.82], [-0.14, 3.57, 27.37], [-1.41, 1.53, 26.42], [-9.23, 3.46, 26.38], [-9.66, 1.53, 26.23], [-7.8, 3.33, 25.19], [-2.38, 7.3, 43.25], [-1.43, 5.38, 42.31], [-3.87, 7.3, 42.17], [-4.13, 5.37, 42.3], [-5.45, 7.3, 41.11], [-2.81, 7.3, 40.72], [-4.04, 5.38, 39.58], [-1.33, 7.3, 39.6], [-1.31, 5.37, 39.6], [-2.59, 7.29, 38.18], [-5.29, 7.3, 38.34], [-6.69, 5.37, 36.94], [-4.01, 7.3, 36.94], [-4.01, 5.37, 36.94], [-5.35, 7.3, 35.61], [-2.67, 7.3, 35.61], [-4.01, 5.37, 34.29], [-6.69, 7.3, 34.29], [-6.69, 5.37, 34.29], [-2.67, 7.3, 32.96], [-5.35, 7.3, 32.96], [-6.69, 5.37, 31.63], [-4.01, 7.3, 31.63], [-4.01, 5.37, 31.63], [-5.27, 7.26, 30.21], [-2.57, 7.36, 30.41], [-4.03, 5.38, 28.98], [-6.71, 7.25, 28.97], [-6.8, 5.37, 29.05], [-2.83, 7.43, 27.92], [-5.52, 7.14, 27.43], [-6.64, 5.39, 25.82], [-3.91, 7.33, 26.52], [-3.92, 5.41, 26.38], [-2.5, 7.44, 25.33], [-7.74, 7.3, 43.25], [-6.79, 5.38, 42.31], [-9.23, 7.3, 42.17], [-9.48, 5.37, 42.3], [-0.09, 7.3, 41.11], [-8.16, 7.3, 40.72], [-9.4, 5.38, 39.58], [-6.69, 7.3, 39.6], [-6.67, 5.37, 39.6], [-7.95, 7.29, 38.18], [-10.65, 7.3, 38.34], [-1.33, 5.37, 36.94], [-9.37, 7.3, 36.94], [-9.37, 5.37, 36.94], [-10.71, 7.3, 35.61], [-8.03, 7.3, 35.61], [-9.37, 5.37, 34.29], [-1.33, 7.3, 34.29], [-1.33, 5.37, 34.29], [-8.03, 7.3, 32.96], [-10.71, 7.3, 32.96], [-1.33, 5.37, 31.63], [-9.37, 7.3, 31.63], [-9.37, 5.37, 31.63], [-10.62, 7.26, 30.2], [-7.93, 7.36, 30.41], [-9.4, 5.36, 28.94], [-1.33, 7.25, 28.95], [-1.42, 5.37, 29.05], [-8.21, 7.43, 27.88], [-0.16, 7.18, 27.37], [-1.56, 5.34, 25.73], [-9.25, 7.26, 26.44], [-9.28, 5.36, 26.28], [-7.84, 7.41, 25.29]], "relaxed_positions_A": [[-5.36, 0.28, 7.4], [-7.14, 5.52, 7.15], [-7.15, 1.64, 7.64], [-5.36, 3.22, 7.74], [-7.14, 1.85, 9.8], [-5.35, 7.12, 10.02], [-5.36, 3.37, 10.0], [-7.14, 4.83, 10.29], [-5.36, 3.38, 12.32], [-7.14, 1.07, 12.56], [-7.14, 4.92, 12.56], [-5.36, 6.47, 12.8], [-3.57, 5.03, 14.93], [-5.36, 2.73, 15.17], [-5.36, 6.58, 15.17], [-7.14, 0.43, 15.41], [-5.36, 6.69, 17.54], [-7.14, 4.39, 17.78], [-7.14, 0.54, 17.78], [-5.36, 2.08, 18.02], [-3.57, 0.62, 20.15], [-5.36, 6.04, 20.41], [-5.34, 2.2, 20.44], [-7.11, 3.69, 20.66], [-5.32, 2.26, 22.78], [-7.19, 7.6, 22.94], [-7.26, 3.71, 23.04], [-5.61, 5.13, 24.0], [-1.79, 0.28, 7.4], [-3.56, 5.52, 7.15], [-3.58, 1.64, 7.64], [-1.79, 3.22, 7.74], [-3.57, 1.85, 9.8], [-1.78, 7.12, 10.02], [-1.79, 3.37, 10.0], [-3.57, 4.83, 10.29], [-1.79, 3.38, 12.32], [-3.57, 1.07, 12.56], [-3.57, 4.92, 12.56], [-1.79, 6.47, 12.8], [0.0, 5.03, 14.93], [-1.79, 2.73, 15.17], [-1.79, 6.58, 15.17], [-3.57, 0.43, 15.41], [-1.79, 6.69, 17.54], [-3.57, 4.39, 17.78], [-3.57, 0.54, 17.78], [-1.79, 2.08, 18.02], [-0.0, 0.63, 20.14], [-1.76, 6.08, 20.5], [-1.8, 2.15, 20.41], [-3.56, 3.77, 20.81], [-1.76, 2.26, 22.72], [-3.6, 7.66, 23.13], [-3.52, 3.67, 23.2], [-1.61, 5.26, 23.61], [-8.93, 0.28, 7.4], [-10.71, 5.52, 7.15], [-0.0, 1.64, 7.64], [-8.93, 3.22, 7.74], [-0.0, 1.85, 9.8], [-8.93, 7.12, 10.02], [-8.93, 3.37, 10.0], [-0.0, 4.83, 10.29], [-8.93, 3.38, 12.32], [-10.72, 1.07, 12.56], [-10.72, 4.92, 12.56], [-8.93, 6.47, 12.8], [-7.14, 5.03, 14.93], [-8.93, 2.73, 15.17], [-8.93, 6.58, 15.17], [-10.72, 0.43, 15.41], [-8.93, 6.69, 17.54], [-10.72, 4.39, 17.78], [-10.72, 0.54, 17.78], [-8.93, 2.08, 18.02], [-7.12, 0.63, 20.13], [-8.92, 6.01, 20.31], [-8.91, 2.14, 20.36], [-0.03, 3.74, 20.6], [-9.0, 2.22, 22.65], [-10.58, 7.75, 23.33], [-10.64, 3.84, 22.82], [-8.91, 5.26, 22.87], [-2.42, 3.52, 43.45], [-1.47, 1.59, 42.51], [-3.91, 3.52, 42.37], [-4.17, 1.59, 42.5], [-5.49, 3.52, 41.31], [-2.85, 3.51, 40.92], [-4.08, 1.6, 39.78], [-1.37, 3.52, 39.8], [-1.35, 1.59, 39.8], [-2.63, 3.51, 38.38], [-5.33, 3.52, 38.54], [-6.73, 1.59, 37.14], [-4.05, 3.52, 37.14], [-4.05, 1.59, 37.14], [-5.39, 3.52, 35.82], [-2.71, 3.52, 35.82], [-4.05, 1.59, 34.49], [-6.73, 3.52, 34.49], [-6.73, 1.59, 34.49], [-2.71, 3.52, 33.16], [-5.39, 3.52, 33.16], [-6.73, 1.59, 31.83], [-4.05, 3.52, 31.83], [-4.05, 1.59, 31.83], [-5.32, 3.56, 30.42], [-2.63, 3.46, 30.58], [-4.07, 1.59, 29.28], [-6.75, 3.56, 29.15], [-6.6, 1.59, 29.14], [-2.84, 3.38, 28.03], [-5.54, 3.66, 27.62], [-6.82, 1.58, 26.59], [-3.99, 3.48, 26.68], [-4.36, 1.57, 26.57], [-2.76, 3.37, 25.39], [-7.78, 3.52, 43.45], [-6.83, 1.59, 42.51], [-9.27, 3.52, 42.37], [-9.52, 1.59, 42.5], [-0.13, 3.52, 41.31], [-8.2, 3.51, 40.92], [-9.44, 1.6, 39.78], [-6.73, 3.52, 39.8], [-6.71, 1.59, 39.8], [-7.99, 3.51, 38.38], [-10.69, 3.52, 38.54], [-1.37, 1.59, 37.14], [-9.41, 3.52, 37.14], [-9.41, 1.59, 37.14], [-10.75, 3.52, 35.82], [-8.07, 3.52, 35.82], [-9.41, 1.59, 34.49], [-1.37, 3.52, 34.49], [-1.37, 1.59, 34.49], [-8.07, 3.52, 33.16], [-10.75, 3.52, 33.16], [-1.37, 1.59, 31.83], [-9.41, 3.52, 31.83], [-9.41, 1.59, 31.83], [-10.68, 3.56, 30.4], [-8.0, 3.45, 30.57], [-9.42, 1.6, 29.26], [-1.37, 3.56, 29.14], [-1.22, 1.6, 29.15], [-8.21, 3.39, 28.01], [-0.17, 3.64, 27.57], [-1.45, 1.6, 26.61], [-9.27, 3.53, 26.58], [-9.69, 1.6, 26.42], [-7.86, 3.42, 25.38], [-2.42, 7.37, 43.45], [-1.47, 5.45, 42.51], [-3.91, 7.37, 42.37], [-4.17, 5.44, 42.5], [-5.49, 7.37, 41.31], [-2.85, 7.36, 40.92], [-4.08, 5.45, 39.78], [-1.37, 7.37, 39.8], [-1.35, 5.44, 39.8], [-2.63, 7.36, 38.38], [-5.33, 7.37, 38.54], [-6.73, 5.44, 37.14], [-4.05, 7.37, 37.14], [-4.05, 5.44, 37.14], [-5.39, 7.37, 35.82], [-2.71, 7.37, 35.82], [-4.05, 5.44, 34.49], [-6.73, 7.37, 34.49], [-6.73, 5.44, 34.49], [-2.71, 7.37, 33.16], [-5.39, 7.37, 33.16], [-6.73, 5.44, 31.83], [-4.05, 7.37, 31.83], [-4.05, 5.44, 31.83], [-5.31, 7.33, 30.41], [-2.61, 7.42, 30.61], [-4.07, 5.45, 29.16], [-6.75, 7.33, 29.16], [-6.84, 5.44, 29.24], [-2.87, 7.52, 28.1], [-5.55, 7.22, 27.62], [-6.68, 5.46, 26.06], [-3.94, 7.4, 26.69], [-3.94, 5.47, 26.6], [-2.54, 7.51, 25.51], [-7.78, 7.37, 43.45], [-6.83, 5.45, 42.51], [-9.27, 7.37, 42.37], [-9.52, 5.44, 42.5], [-0.13, 7.37, 41.31], [-8.2, 7.36, 40.92], [-9.44, 5.45, 39.78], [-6.73, 7.37, 39.8], [-6.71, 5.44, 39.8], [-7.99, 7.36, 38.38], [-10.69, 7.37, 38.54], [-1.37, 5.44, 37.14], [-9.41, 7.37, 37.14], [-9.41, 5.44, 37.14], [-10.75, 7.37, 35.82], [-8.07, 7.37, 35.82], [-9.41, 5.44, 34.49], [-1.37, 7.37, 34.49], [-1.37, 5.44, 34.49], [-8.07, 7.37, 33.16], [-10.75, 7.37, 33.16], [-1.37, 5.44, 31.83], [-9.41, 7.37, 31.83], [-9.41, 5.44, 31.83], [-10.66, 7.32, 30.39], [-7.97, 7.44, 30.6], [-9.45, 5.43, 29.11], [-1.37, 7.33, 29.15], [-1.46, 5.44, 29.22], [-8.24, 7.49, 28.06], [-0.19, 7.25, 27.57], [-1.55, 5.44, 25.96], [-9.28, 7.35, 26.62], [-9.35, 5.44, 26.45], [-7.86, 7.48, 25.48]], "largest_force_eV_per_A": 0.061}, "notes_on_the_results": {"warnings": ["LaAlO₃'s bare levels, and so the dipole, are those of its partly filled plane, and may be far from a real surface's. So may the line-up, where the crystals hardly bond."]}, "run_times": ["structure search with the learned potential PET-MAD and D3 (224 atoms): 597 s on 16 vCPUs (AMD EPYC).", "r²SCAN+rVV10 potentials and edges of a bulk crystal in our DFT code, 2 runs (4 to 5 atoms): 4 to 6 s each on 16 vCPUs (AMD EPYC, Intel Xeon).", "HSE06 band edges of a bulk crystal in our DFT code (4 atoms): 40 s on 16 vCPUs (AMD EPYC).", "HSE06 band edges of a bulk crystal in our DFT code (5 atoms): 5 s on 16 vCPUs (AMD EPYC).", "r²SCAN+rVV10 relaxation of a slab in our DFT code, 3 runs (84 to 224 atoms): 38 to 626 s each on 16 vCPUs (AMD EPYC, Intel Xeon).", "r²SCAN+rVV10 single point of a slab in our DFT code, 3 runs (84 to 224 atoms): 24 to 271 s each on 16 vCPUs (AMD EPYC)."]}